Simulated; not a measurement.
{"formula": "Mg3Ta6O11", "space_group": "P-3m1", "property": "elastic stiffness", "method": {"name": "r²SCAN, from the stresses under strains of about 1% with the atoms relaxed, at 0 K", "program": "dft", "known_error": "In our tests of r²SCAN on semiconductors and insulators without moments, the bulk modulus was typically 6% from the measured one (167 crystals), and the shear modulus 4%, mostly too high (57)."}, "notes": ["The constants are the independent ones, in Voigt's notation, with x along a and y in the plane of a and b.", "The first three moduli are a polycrystal's, as Hill's means of Reuss's and Voigt's bounds, and they give the sound speeds and the Debye temperature. The hydrostatic bulk modulus is a single crystal's, in the limit of zero pressure. The minimum conductivity is Cahill's estimate of what vibrations alone would carry in the same solid fully disordered, at high temperature, and isn't the crystal's.", "An elastically stable crystal can still have unstable vibrations.", "The values leave out spin–orbit coupling.", "The remaining notes are on the crystal's structure and ground state.", "With spin–orbit coupling a gap in r²SCAN is usually too narrow, so it needn't be nearer the real one than the gap without."], "values": {"bulk_modulus_GPa": 204, "shear_modulus_GPa": 101, "young_modulus_GPa": 260, "poisson_ratio": 0.29, "elastically_stable": true, "elastic_constants_GPa": {"C11": 363, "C12": 137, "C13": 122, "C33": 351, "C44": 83.9, "C14": 5.7}, "density_g_per_cm3": 9.38, "hydrostatic_bulk_modulus_GPa": 204, "bulk_modulus_bounds_GPa": [204, 204], "shear_modulus_bounds_GPa": [99.7, 102], "universal_anisotropy_index": 0.14, "bulk_over_shear_modulus": 2.02, "young_moduli_along_x_y_z_GPa": [292, 292, 291], "linear_compressibilities_along_x_y_z_per_TPa": [1.57, 1.57, 1.76], "longitudinal_sound_speed_km_per_s": 6.01, "transverse_sound_speed_km_per_s": 3.28, "mean_sound_speed_km_per_s": 3.66, "debye_temperature_K": 479, "minimum_lattice_thermal_conductivity_W_per_m_K": 1.3}, "structure": {"cell": {"a": 6.043, "c": 7.466}, "sites": [["Mg", "1a", 0, 0, 0], ["Mg", "2d", "1/3", "2/3", 0.0745], ["Ta", "6i", 0.1532, 0.8468, 0.6519], ["O", "2d", "1/3", "2/3", 0.8091], ["O", "3f", 0.5, 0, 0.5], ["O", "6i", 0.1563, 0.8437, 0.1725]], "relaxed_in": "r²SCAN", "starting_structure": "a guess, made by putting other elements into another crystal's structure, and relaxing or resizing it with learned potentials"}, "ground_state": {"method": "r²SCAN", "program": "dft", "energy_above_hull_meV_per_atom": 6, "magnetic_order": "none"}, "notes_on_the_results": {"notes": ["The remaining notes are on the crystal's structure and ground state.", "At its size, the gap in r²SCAN is typically 20 to 40% too narrow, by our tests, and can be under half the real one."]}, "run_times": {"this_property": ["r²SCAN relaxation in a fixed cell for the elastic constants, 5 runs (20 atoms, 288 k-points): from 14 s (1 step) to 2.2 min (6 steps) on 16 vCPUs, summing to 7.0 min."]}}